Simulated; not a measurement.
{"formula": "La2Mg2Ru", "space_group": "I4/mmm", "property": "Bader charges", "method": {"name": "r²SCAN, with Bader's analysis of the density", "program": "our DFT code", "known_error": "In our tests on over 100 crystals, our DFT code's and VASP's mean charges of an element differed by 0.01 e in the median, and by about 0.3 e at most, in perchlorates, where our DFT code's match a calculation with all the electrons."}, "notes": ["A Bader charge is not an oxidation state: in a salt it's usually smaller, and in an alloy it also counts how the atoms share the space.", "Our own script averages the atoms' charges, and gives any maximum of the density on a bond between two like atoms of a non-metal or metalloid to those atoms.", "Electrons between the atoms, as in an electride, count as an atom's unless the density has a maximum there."], "structure": {"cell": {"a": 3.535, "c": 21.11}, "sites": [["La", "4e", 0, 0, 0.4173], ["Mg", "4e", 0, 0, 0.2088], ["Ru", "2a", 0, 0, 0]], "relaxed_in": "r²SCAN", "starting_structure": "a guess, made by putting other elements into another crystal's structure, and relaxing or resizing it with learned potentials"}, "values": {"mean_charges_e": {"La": 1.02, "Mg": -0.23, "Ru": -1.57}, "mean_basin_volumes_Å3": {"La": 25.5, "Mg": 27.1, "Ru": 26.7}}, "ground_state": {"method": "r²SCAN", "program": "our DFT code", "energy_above_hull_meV_per_atom": 96, "magnetic_order": "none"}, "run_times": {"this_property": ["Our DFT code, r²SCAN single point with Bader charges (5 atoms, 675 k-points): 21 s on 4 vCPUs (Intel Xeon)."]}}